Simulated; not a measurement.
{"subject": "Diffusion of Sb in place of Si, with one Si vacancy, along the (103)[010] symmetric tilt boundary of WSi2 (C11b)", "series": ["Vacancies, alone or with a guest, diffusing along the (103)[010] symmetric tilt boundary of WSi2 (C11b), in which the moving element changes", "Diffusion of Sb in place of Si, with one Si vacancy, along grain boundaries of WSi2 (C11b), in which the boundary changes"], "method": "Plane-wave PAW r²SCAN, at a cutoff of 330 eV, with no spin–orbit coupling, zero-point energy, tunnelling or entropy. The periodic cell has 210 sites and one defect, 10.1 Å from its images. Its size is fixed, as are the atoms at its second boundary, 14.2 Å away. The perfect crystal's cell has 81 sites, and meshes that are about as dense. The perfect crystal's lowest form was also relaxed in r²SCAN in a cell of 432 sites. That changes its lowest energy by -0.38 eV in r²SCAN, -0.32 eV in PBEsol and -0.31 eV in RPBE, and the segregation energies count from there. The perfect crystal's barriers are still the smaller cell's. A learned potential proposed the defect's forms and the hops between them, some of several atoms at once, within about 4.5 Å of the boundary. An optimiser of ours then relaxed on r²SCAN's forces the forms that might be lowest, and the forms and saddles of the lowest routes, aiming at 0.03 eV/Å, on 4 k-points and with a Gaussian smearing of 0.25 eV. Those runs had no spin. It passed by those of the host's hops that the potential, corrected by the case's DFT results, put about 0.3 eV or more under their route's top. Hops in which atoms pass from site to site in a ring round the cell, or that take an antisite about half its width from the rest of the defect, were left out. Each relaxed hop was traced from end to end, in steps that move no atom by more than about 1 Å, so a short one may have no points but its ends and its top. No frequencies were calculated. Each energy is a single point on 19 k-points, with a search for lower electronic states, extrapolated from a smearing of 0.15 eV. There the program solves a few k-points and interpolates to the rest, and the search's trials take a coarser mesh. The other methods are such single points on r²SCAN's deciding structures, on 19 k-points, scaled to their own volume of WSi2: PBEsol (330 eV, lengths × 0.9988) and RPBE (330 eV, lengths × 1.011). Lengths, charges and moments are r²SCAN's. A route is a chain of hops that carries Sb on without end, at least partly along the named direction, and its migration barrier is its highest point over that defect's lowest form. A guest and its vacancy or extra atom travel together, within about half the cell's width, so routes on which they part are left out. Of the host's atoms only Si was sent from site to site, so forms and routes with antisites weren't sought, though any that turned up count. They could raise or lower the barrier. Each migration barrier counts from the lowest state in its own cell, so where the boundary binds the mover it can have a higher one than the crystal and still carry more.", "known_errors": "In random cases without a gap, a second search, twice as hard and on another potential, changed the easiest direction's value by 0.03 eV on average (2% of the mean value), and by over 0.1 eV in 4 of 32, and the other direction's by 0.02 eV on average (1% of the mean value), and by over 0.1 eV in 3 of 32. In tests, mostly of metals' grain boundaries, a new search in a cell of about twice the area changed the easiest direction's value by 0.15 eV on average (8% of the mean value), and by over 0.1 eV in 7 of 12, and the other direction's by 0.13 eV on average (6% of the mean value), and by over 0.1 eV in 3 of 11. One ordered boundary or interface at 0 K isn't a real one, which is more disordered and has many routes. In MoSi2 and WSi2 a defect's energy can converge slowly with the cell's size. So a weak binding's sign may differ at a lower coverage. ", "lab_check": "Too few measurements could be compared to pass or fail our migration barriers in conducting compounds. The mean error of r²SCAN was 1.56 eV for 3 loosely measured activation energies of guests in films of TiN (205% of their size, with all of ours too high). Such measurements disagree widely, and a film may have open gaps between its grains.", "clean_boundary": {"method": "r²SCAN", "crystal": "C11b", "disorientation_deg": 78.16, "energy_J_m2": 0.89, "excess_volume_A": 0.03, "work_of_separation_J_m2": 4.23, "roomiest_hole_radius_A": 1.75, "roomiest_hole_radius_in_the_bulk_A": 1.74, "repeat_in_coincidence_cells": 1, "found_by": "A search of 1,704 trials on interatomic potentials, ranked by the learned PET-MAD, varied the grains' slide, the boundary's number of atoms and its repeat, at the crystal's composition. r²SCAN relaxed the lowest candidates, and this is the lowest of those that ended soundly, or the simplest that ties with it."}, "in_the_perfect_crystal": [{"defect": "Sb in place of Si, with one Si vacancy", "searched": {"PET-MAD": {"starts": 42, "forms": 11, "paths": 14}, "r²SCAN": {"forms": 3, "paths": 2}}, "forms": [{"form": "A", "Sb": {"neighbours_A": {"W": [2.65, 2.65, 2.65, 2.65, 2.78], "Si": [2.78, 2.78, 2.78, 2.78, 3.23, 3.23, 3.23, 3.23]}, "next_atom_beyond_those_A": 3.99, "Voronoi_volume_A3": 16.4, "from_the_nearest_Si_site_A": 0.17, "Bader_charge_e": -0.1}, "emptiest_Si_site_before_it_was_emptied": {"neighbours_A": {"Si": [2.58, 2.63, 2.63, 2.63, 2.63, 3.21, 3.21, 3.21, 3.21], "W": [2.61, 2.61, 2.61, 2.61, 2.61]}, "next_atom_beyond_those_A": 4.12, "Voronoi_volume_A3": 13.4}, "nearest_atom_to_that_site_now_A": 2.41, "Sb_to_that_A": 2.41, "over_the_lowest_form_eV": {"r²SCAN": 0.0}}, {"form": "B", "Sb": {"neighbours_A": {"W": [2.61, 2.62, 2.73, 2.73, 2.87], "Si": [2.66, 2.67, 2.76, 2.82, 3.02, 3.02, 3.37, 3.37]}, "next_atom_beyond_those_A": 4.0, "Voronoi_volume_A3": 16.2, "from_the_nearest_Si_site_A": 0.25, "Bader_charge_e": 0.01}, "emptiest_Si_site_before_it_was_emptied": {"neighbours_A": {"Si": [2.58, 2.63, 2.63, 2.63, 2.63, 3.21, 3.21, 3.21, 3.21], "W": [2.61, 2.61, 2.61, 2.61, 2.61]}, "next_atom_beyond_those_A": 4.12, "Voronoi_volume_A3": 13.4}, "nearest_atom_to_that_site_now_A": 2.38, "Sb_to_that_A": 2.38, "over_the_lowest_form_eV": {"r²SCAN": 0.13}}, {"form": "C", "Sb": {"neighbours_A": {"W": [2.65, 2.67, 2.67, 2.71, 2.71], "Si": [2.67, 2.68, 2.7, 2.74, 2.74, 3.23, 3.23, 3.34]}, "next_atom_beyond_those_A": 4.02, "Voronoi_volume_A3": 14.7, "from_the_nearest_Si_site_A": 0.07, "Bader_charge_e": -0.09}, "emptiest_Si_site_before_it_was_emptied": {"neighbours_A": {"Si": [2.58, 2.63, 2.63, 2.63, 2.63, 3.21, 3.21, 3.21, 3.21], "W": [2.61, 2.61, 2.61, 2.61, 2.61]}, "next_atom_beyond_those_A": 4.12, "Voronoi_volume_A3": 13.4}, "nearest_atom_to_that_site_now_A": 2.45, "Sb_to_that_A": 3.15, "over_the_lowest_form_eV": {"r²SCAN": 0.65}}], "main_hops": [{"hop": 1, "between_forms": ["B", "B"], "atoms_that_move_A": [["Sb", 2.14]], "Sb_at_the_top": {"neighbours_A": {"W": [2.47, 2.47], "Si": [2.71, 2.72, 2.72, 2.72]}, "next_atom_beyond_those_A": 3.22, "Voronoi_volume_A3": 17.8, "Bader_charge_e": 0.12}, "top_over_its_two_ends_eV": {"r²SCAN": [0.83, 0.83]}, "top_over_the_lowest_form_eV": {"r²SCAN": 0.96}}, {"hop": 2, "between_forms": ["B", "C"], "atoms_that_move_A": [["Si", 2.43]], "Si_at_the_top": {"neighbours_A": {"Si": [2.35, 2.45], "W": [2.38, 2.46, 2.67], "Sb": [2.81]}, "next_atom_beyond_those_A": 3.04, "Voronoi_volume_A3": 16.4, "Bader_charge_e": 0.02}, "top_over_its_two_ends_eV": {"r²SCAN": [0.93, 0.42]}, "top_over_the_lowest_form_eV": {"r²SCAN": 1.06}}], "lowest_route_in_any_direction": {"hops_in_a_repeat": 10, "repeat_A": 4.54, "highest_hop": 2, "migration_barrier_eV": {"r²SCAN": 1.06, "PBEsol": 1.06, "RPBE": 0.98}}}], "at_the_boundary": [{"defect": "Sb in place of Si, with one Si vacancy", "searched": {"PET-MAD": {"starts": 118, "forms": 92, "paths": 232}, "r²SCAN": {"forms": 29, "paths": 18, "further_tops_looked_at": 12}}, "forms": [{"form": "A", "Sb": {"height_A": 1.9, "neighbours_A": {"W": [2.65, 2.65, 2.65, 2.65, 2.78], "Si": [2.78, 2.78, 2.78, 2.78, 3.21, 3.22, 3.22, 3.23]}, "next_atom_beyond_those_A": 3.85, "Voronoi_volume_A3": 16.4, "from_the_nearest_Si_site_A": 0.18, "Bader_charge_e": -0.11}, "emptiest_Si_site_before_it_was_emptied": {"height_A": 0.0, "neighbours_A": {"Si": [2.58, 2.58, 2.67, 2.67, 3.21, 3.21, 3.24, 3.24], "W": [2.58, 2.58, 2.64, 2.64, 2.64, 2.64]}, "next_atom_beyond_those_A": 4.07, "Voronoi_volume_A3": 13.5}, "nearest_atom_to_that_site_now_A": 2.4, "Sb_to_that_A": 2.4, "over_the_lowest_form_eV": {"r²SCAN": 0.0}}, {"form": "B", "Sb": {"height_A": 0.0, "neighbours_A": {"Si": [2.67, 2.67, 2.72, 2.76, 2.76, 3.13, 3.27, 3.27, 3.3], "W": [2.67, 2.68, 2.7, 2.75]}, "next_atom_beyond_those_A": 4.1, "Voronoi_volume_A3": 16.4, "from_the_nearest_Si_site_A": 0.1, "Bader_charge_e": -0.07}, "emptiest_Si_site_before_it_was_emptied": {"height_A": 0.0, "neighbours_A": {"Si": [2.58, 2.58, 2.67, 2.67, 3.21, 3.21, 3.24, 3.24], "W": [2.58, 2.58, 2.64, 2.64, 2.64, 2.64]}, "next_atom_beyond_those_A": 4.07, "Voronoi_volume_A3": 13.5}, "nearest_atom_to_that_site_now_A": 2.43, "Sb_to_that_A": 2.57, "over_the_lowest_form_eV": {"r²SCAN": 0.06}}, {"form": "C", "Sb": {"height_A": 0.17, "neighbours_A": {"W": [2.62, 2.66, 2.74, 2.81], "Si": [2.69, 2.7, 2.78, 2.84, 2.86, 3.0, 3.03, 3.32, 3.36]}, "next_atom_beyond_those_A": 3.96, "Voronoi_volume_A3": 16.6, "from_the_nearest_Si_site_A": 0.25, "Bader_charge_e": -0.03}, "emptiest_Si_site_before_it_was_emptied": {"height_A": 2.03, "neighbours_A": {"Si": [2.59, 2.62, 2.62, 2.63, 2.63, 3.21, 3.21, 3.22, 3.24], "W": [2.61, 2.61, 2.62, 2.62, 2.62]}, "next_atom_beyond_those_A": 4.05, "Voronoi_volume_A3": 13.5}, "nearest_atom_to_that_site_now_A": 2.37, "Sb_to_that_A": 2.37, "over_the_lowest_form_eV": {"r²SCAN": 0.53}}, {"form": "D", "Sb": {"height_A": 1.83, "neighbours_A": {"W": [2.64, 2.64, 2.73, 2.74, 2.85], "Si": [2.67, 2.67, 2.78, 2.79, 3.06, 3.13, 3.33, 3.34]}, "next_atom_beyond_those_A": 3.8, "Voronoi_volume_A3": 16.5, "from_the_nearest_Si_site_A": 0.24, "Bader_charge_e": -0.01}, "emptiest_Si_site_before_it_was_emptied": {"height_A": 0.0, "neighbours_A": {"W": [2.6, 2.6, 2.63, 2.63], "Si": [2.62, 2.62, 2.62, 2.62, 2.67, 2.67, 3.2, 3.2, 3.21, 3.21]}, "next_atom_beyond_those_A": 4.07, "Voronoi_volume_A3": 13.6}, "nearest_atom_to_that_site_now_A": 2.38, "Sb_to_that_A": 2.38, "over_the_lowest_form_eV": {"r²SCAN": 0.68}}, {"form": "E", "Sb": {"height_A": 0.0, "neighbours_A": {"W": [2.67, 2.67, 2.68, 2.71, 2.71, 2.72], "Si": [2.68, 2.71, 2.71, 2.74, 3.2, 3.2, 3.26]}, "next_atom_beyond_those_A": 4.03, "Voronoi_volume_A3": 14.9, "from_the_nearest_Si_site_A": 0.12, "Bader_charge_e": -0.09}, "emptiest_Si_site_before_it_was_emptied": {"height_A": 0.0, "neighbours_A": {"Si": [2.58, 2.58, 2.67, 2.67, 3.21, 3.21, 3.24, 3.24], "W": [2.58, 2.58, 2.64, 2.64, 2.64, 2.64]}, "next_atom_beyond_those_A": 4.07, "Voronoi_volume_A3": 13.5}, "nearest_atom_to_that_site_now_A": 2.44, "Sb_to_that_A": 3.15, "over_the_lowest_form_eV": {"r²SCAN": 0.87}}, {"form": "F", "Sb": {"height_A": 0.18, "neighbours_A": {"W": [2.63, 2.63, 2.66, 2.66, 2.82, 2.82], "Si": [2.76, 2.8, 2.8, 3.23, 3.23, 3.23, 3.38]}, "next_atom_beyond_those_A": 3.96, "Voronoi_volume_A3": 16.6, "from_the_nearest_Si_site_A": 0.18, "Bader_charge_e": -0.13}, "emptiest_Si_site_before_it_was_emptied": {"height_A": 2.03, "neighbours_A": {"Si": [2.58, 2.62, 2.62, 2.63, 2.63, 3.2, 3.21, 3.21, 3.21], "W": [2.61, 2.61, 2.61, 2.62, 2.62]}, "next_atom_beyond_those_A": 4.06, "Voronoi_volume_A3": 13.5}, "nearest_atom_to_that_site_now_A": 2.41, "Sb_to_that_A": 2.41, "over_the_lowest_form_eV": {"r²SCAN": 1.19}}, {"form": "G", "Sb": {"height_A": 1.99, "neighbours_A": {"W": [2.64, 2.68, 2.68, 2.71, 2.71], "Si": [2.72, 2.72, 2.72, 2.72, 2.72, 3.19, 3.19, 3.24, 3.24]}, "next_atom_beyond_those_A": 4.13, "Voronoi_volume_A3": 14.6, "from_the_nearest_Si_site_A": 0.06, "Bader_charge_e": -0.02}, "emptiest_Si_site_before_it_was_emptied": {"height_A": 2.03, "neighbours_A": {"Si": [2.59, 2.62, 2.62, 2.63, 2.63, 3.21, 3.21, 3.22, 3.24], "W": [2.61, 2.61, 2.62, 2.62, 2.62]}, "next_atom_beyond_those_A": 4.05, "Voronoi_volume_A3": 13.5}, "nearest_atom_to_that_site_now_A": 2.39, "Sb_to_that_A": 4.02, "over_the_lowest_form_eV": {"r²SCAN": 1.57}}, {"form": "H", "Sb": {"height_A": 0.0, "neighbours_A": {"W": [2.66, 2.68, 2.68, 2.7, 2.7, 2.71], "Si": [2.69, 2.69, 2.71, 2.72, 3.17, 3.19, 3.22, 3.23]}, "next_atom_beyond_those_A": 4.08, "Voronoi_volume_A3": 14.5, "from_the_nearest_Si_site_A": 0.13, "Bader_charge_e": -0.04}, "emptiest_Si_site_before_it_was_emptied": {"height_A": 2.03, "neighbours_A": {"Si": [2.58, 2.62, 2.62, 2.63, 2.63, 3.2, 3.21, 3.21, 3.21], "W": [2.61, 2.61, 2.61, 2.62, 2.62]}, "next_atom_beyond_those_A": 4.06, "Voronoi_volume_A3": 13.5}, "nearest_atom_to_that_site_now_A": 2.43, "Sb_to_that_A": 4.17, "over_the_lowest_form_eV": {"r²SCAN": 2.0}}], "main_hops": [{"hop": 1, "between_forms": ["C", "D"], "atoms_that_move_A": [["Sb", 2.14]], "Sb_at_the_top": {"height_A": 1.07, "neighbours_A": {"W": [2.51, 2.52, 3.1, 3.13], "Si": [2.66, 2.67, 2.83, 2.85]}, "next_atom_beyond_those_A": 3.24, "Voronoi_volume_A3": 18.1, "Bader_charge_e": 0.08}, "top_over_its_two_ends_eV": {"r²SCAN": [1.06, 0.9]}, "top_over_the_lowest_form_eV": {"r²SCAN": 1.58}}, {"hop": 2, "between_forms": ["D", "G"], "atoms_that_move_A": [["Si", 2.32]], "Si_at_the_top": {"height_A": 0.76, "neighbours_A": {"Si": [2.37, 2.53, 2.9, 2.98], "W": [2.42, 2.45, 2.67], "Sb": [2.95]}, "next_atom_beyond_those_A": 3.22, "Voronoi_volume_A3": 16.4, "Bader_charge_e": -0.0}, "top_over_its_two_ends_eV": {"r²SCAN": [1.15, 0.27]}, "top_over_the_lowest_form_eV": {"r²SCAN": 1.83}}, {"hop": 3, "between_forms": ["A", "F"], "atoms_that_move_A": [["Sb", 2.23]], "Sb_at_the_top": {"height_A": 0.89, "neighbours_A": {"W": [2.51, 2.51, 2.51, 2.51]}, "next_atom_beyond_those_A": 3.08, "Voronoi_volume_A3": 18.7, "Bader_charge_e": 0.03}, "top_over_its_two_ends_eV": {"r²SCAN": [2.17, 0.98]}, "top_over_the_lowest_form_eV": {"r²SCAN": 2.17}}, {"hop": 4, "between_forms": ["E", "H"], "atoms_that_move_A": [["Si", 2.29]], "Si_at_the_top": {"height_A": 0.83, "neighbours_A": {"W": [2.39, 2.4, 2.41, 2.41]}, "next_atom_beyond_those_A": 2.99, "Voronoi_volume_A3": 17.4, "Bader_charge_e": 0.01}, "top_over_its_two_ends_eV": {"r²SCAN": [1.74, 0.61]}, "top_over_the_lowest_form_eV": {"r²SCAN": 2.61}}], "lowest_route_along_[010]": {"hops_in_a_repeat": 6, "repeat_A": {"[010]": 3.21, "[-301]": 0.0}, "highest_hop": 2, "migration_barrier_eV": {"r²SCAN": 1.83, "PBEsol": 1.64, "RPBE": 1.6}}, "lowest_route_along_[-301]": {"hops_in_a_repeat": 18, "repeat_A": {"[010]": 1.61, "[-301]": 6.2}, "highest_hop": 4, "migration_barrier_eV": {"r²SCAN": 2.61, "PBEsol": 2.39, "RPBE": 2.29}}}], "result": {"in the perfect crystal": {"migration_barrier_eV": {"r²SCAN": 1.06, "PBEsol": 1.06, "RPBE": 0.98}}, "along [010]": {"migration_barrier_eV": {"r²SCAN": 1.83, "PBEsol": 1.64, "RPBE": 1.6}}, "along [-301]": {"migration_barrier_eV": {"r²SCAN": 2.61, "PBEsol": 2.39, "RPBE": 2.29}}, "segregation_energy_eV_negative_if_bound": {"r²SCAN": -1.2, "PBEsol": -1.07, "RPBE": -1.01}, "easiest_top_over_the_lowest_state_in_the_perfect_crystal_eV": {"r²SCAN": 0.63, "PBEsol": 0.57, "RPBE": 0.59}, "easiest_direction_less_the_perfect_crystal_eV": {"r²SCAN": 0.77, "PBEsol": 0.58, "RPBE": 0.62}, "agreement": "The methods agree on the sign. In r²SCAN, PBEsol and RPBE the migration barrier is higher along the boundary. They span 0.19 eV, or 25% of the largest.", "with_the_segregation_energy_counted": {"about": "That difference plus the segregation energy is the change in the activation energy of the flux that this defect carries, while it's dilute and in equilibrium with the perfect crystal. A strongly bound one soon fills its sites, and then gains less. Another defect may carry more.", "easiest_direction_less_the_perfect_crystal_eV": {"r²SCAN": -0.43, "PBEsol": -0.49, "RPBE": -0.38}, "agreement": "The methods agree on the sign. In r²SCAN, PBEsol and RPBE that flux has a lower activation energy along the boundary. They span 0.11 eV, or 22% of the largest."}, "log10_rates": {"about": "The common logarithm of (kT/h) exp(−E/kT), per second, with that migration barrier as E. The prefactor is assumed, and entropies and correlation are left out, so it may be off by a few powers of ten. It's for a defect that is already there.", "at_100_C": {"easiest direction": {"r²SCAN": -11.8, "PBEsol": -9.3, "RPBE": -8.7, "spread": 3.1}, "perfect crystal": {"r²SCAN": -1.4, "PBEsol": -1.4, "RPBE": -0.3, "spread": 1.1}}, "at_400_C": {"easiest direction": {"r²SCAN": -0.6, "PBEsol": 0.9, "RPBE": 1.2, "spread": 1.8}, "perfect crystal": {"r²SCAN": 5.2, "PBEsol": 5.2, "RPBE": 5.8, "spread": 0.6}}}}, "structures": {"of": "Sb in place of Si, with one Si vacancy, at the boundary, relaxed in r²SCAN", "cell_A": [[8.029, -6.1993, 0.0], [8.029, 6.1993, 0.0], [0.0, 0.0, 28.3494]], "boundary_at_z_A": 14.17, "symbols": "W W W W W Si Si Si Si Si Si Si Si Si Si W W W W W W W W W W W W W W W W W W W W W W W W W W W W W W W W W W W W W W W W W W W W W W W W W W W W W W W W W W W W W W W W W Si Si Si Si Si Si Si Si Si Si Si Si Si Si Si Si Si Si Si Si Si Si Si Si Si Si Si Si Si Si Si Si Si Si Si Si Si Si Si Si Si Si Si Si Si Si Si Si Si Si Si Si Si Si Si Si Si Si Si Si Si Si Si Si Si Si Si Si Si Si Si Si Si Si Si Si Si Si Si Si Si Si Si Si Si Si Si Si Si Si Si Si Si Si Si Si Si Si Si Si Si Si Si Si Si Si Si Si Si Si Si Si Si Si Si Si Si Si Si Si Si Si Si Si Si Si Si Si Sb", "lowest_form_A": [[1.61, 2.52, 0.0], [4.82, 2.52, 0.0], [8.03, 2.52, 0.0], [11.24, 2.52, 0.0], [14.45, 2.52, 0.0], [0.0, 0.5, 0.0], [0.0, 4.56, 0.0], [3.21, 0.5, 0.0], [3.21, 4.56, 0.0], [6.42, 0.5, 0.0], [6.42, 4.56, 0.0], [9.64, 0.5, 0.0], [9.64, 4.56, 0.0], [12.85, 0.5, 0.0], [12.85, 4.56, 0.0], [1.61, 0.04, 2.04], [0.0, 3.75, 4.05], [0.0, 1.26, 6.07], [1.61, 4.97, 8.09], [1.61, 2.48, 10.11], [-0.1, 6.26, 12.08], [-0.07, 3.63, 14.23], [-0.04, 6.19, 16.26], [1.61, 2.47, 18.23], [1.61, 4.95, 20.26], [0.0, 1.25, 22.28], [-0.0, 3.74, 24.3], [1.6, 0.03, 26.31], [4.82, 0.04, 2.04], [3.21, 3.75, 4.05], [3.21, 1.26, 6.07], [4.83, 4.97, 8.08], [4.82, 2.48, 10.12], [3.31, 6.26, 12.08], [3.28, 3.63, 14.23], [3.26, 6.19, 16.26], [4.83, 2.46, 18.24], [4.82, 4.95, 20.26], [3.21, 1.25, 22.28], [3.21, 3.74, 24.3], [4.82, 0.03, 26.31], [8.03, 0.04, 2.04], [6.42, 3.75, 4.05], [6.42, 1.26, 6.07], [8.03, 4.97, 8.09], [8.03, 2.49, 10.12], [6.43, 6.18, 12.15], [6.43, 3.71, 14.18], [6.43, 6.17, 16.21], [8.04, 2.47, 18.24], [8.03, 4.96, 20.26], [6.42, 1.25, 22.28], [6.42, 3.74, 24.3], [8.03, 0.03, 26.31], [11.24, 0.03, 2.04], [9.64, 3.75, 4.05], [9.64, 1.26, 6.07], [11.24, 4.97, 8.09], [11.24, 2.49, 10.12], [9.64, 6.19, 12.14], [9.64, 3.71, 14.18], [9.64, 6.18, 16.22], [11.23, 2.47, 18.24], [11.24, 4.96, 20.26], [9.64, 1.25, 22.28], [9.64, 3.74, 24.3], [11.24, 0.03, 26.31], [14.45, 0.04, 2.04], [12.85, 3.75, 4.05], [12.85, 1.26, 6.07], [14.44, 4.97, 8.08], [14.45, 2.48, 10.12], [12.84, 6.18, 12.15], [12.84, 3.71, 14.18], [12.84, 6.17, 16.21], [14.44, 2.46, 18.24], [14.45, 4.95, 20.26], [12.84, 1.25, 22.28], [12.85, 3.74, 24.3], [14.45, 0.03, 26.31], [1.61, 4.18, 2.02], [0.0, 2.1, 2.03], [1.61, 5.81, 4.05], [1.61, 1.69, 4.06], [1.61, 3.32, 6.06], [-0.0, 5.4, 6.08], [1.61, 0.83, 8.09], [0.0, 2.91, 8.11], [-0.05, 4.57, 10.07], [0.0, 0.42, 10.13], [-0.05, 2.0, 12.18], [1.61, 1.64, 14.2], [0.01, 2.04, 16.22], [1.61, 4.2, 16.12], [-0.0, 0.41, 18.22], [0.01, 4.52, 18.23], [-0.0, 2.9, 20.24], [1.61, 0.82, 20.26], [0.0, 5.39, 22.26], [1.61, 3.31, 22.28], [1.61, 1.68, 24.29], [1.61, 5.8, 24.3], [0.0, 2.09, 26.32], [1.61, 4.17, 26.32], [4.82, 4.18, 2.02], [3.21, 2.1, 2.03], [4.82, 5.81, 4.05], [4.82, 1.69, 4.06], [4.82, 3.32, 6.06], [3.21, 5.4, 6.08], [4.81, 0.83, 8.09], [3.21, 2.91, 8.11], [3.26, 4.57, 10.07], [3.21, 0.42, 10.13], [4.82, 4.13, 12.16], [3.26, 2.0, 12.18], [4.78, 5.71, 14.19], [4.82, 1.65, 14.2], [3.2, 2.04, 16.22], [4.82, 4.12, 16.23], [3.22, 0.41, 18.22], [3.2, 4.52, 18.23], [3.21, 2.9, 20.24], [4.82, 0.81, 20.26], [3.21, 5.39, 22.26], [4.82, 3.31, 22.28], [4.82, 1.68, 24.29], [4.82, 5.8, 24.3], [3.21, 2.09, 26.32], [4.82, 4.17, 26.32], [8.03, 4.18, 2.02], [6.42, 2.1, 2.03], [8.03, 5.81, 4.05], [8.03, 1.69, 4.06], [8.03, 3.32, 6.06], [6.43, 5.4, 6.08], [8.03, 0.83, 8.09], [6.43, 2.91, 8.11], [6.43, 4.54, 10.12], [6.42, 0.43, 10.12], [8.04, 4.12, 12.16], [6.4, 2.07, 12.16], [8.02, 5.72, 14.18], [8.05, 1.64, 14.18], [6.42, 2.04, 16.2], [8.04, 4.11, 16.21], [6.44, 0.4, 18.22], [6.43, 4.52, 18.24], [6.43, 2.89, 20.24], [8.03, 0.81, 20.26], [6.42, 5.39, 22.26], [8.03, 3.31, 22.28], [8.03, 1.68, 24.29], [8.03, 5.8, 24.3], [6.42, 2.09, 26.32], [8.03, 4.17, 26.32], [11.24, 4.18, 2.02], [9.64, 2.1, 2.03], [11.24, 5.81, 4.05], [11.24, 1.69, 4.06], [11.24, 3.32, 6.06], [9.64, 5.4, 6.08], [11.24, 0.84, 8.09], [9.64, 2.91, 8.11], [9.64, 4.53, 10.12], [9.64, 0.43, 10.13], [11.23, 4.12, 12.16], [9.64, 2.01, 12.2], [11.25, 5.72, 14.18], [11.22, 1.64, 14.18], [9.64, 1.97, 16.15], [11.23, 4.11, 16.21], [9.64, 0.4, 18.22], [9.64, 4.52, 18.24], [9.64, 2.89, 20.24], [11.24, 0.81, 20.26], [9.64, 5.39, 22.26], [11.24, 3.31, 22.28], [11.24, 1.68, 24.29], [11.24, 5.8, 24.3], [9.64, 2.09, 26.32], [11.24, 4.17, 26.32], [14.45, 4.18, 2.02], [12.85, 2.1, 2.03], [14.45, 5.81, 4.05], [14.45, 1.69, 4.06], [14.45, 3.32, 6.06], [12.84, 5.4, 6.08], [14.46, 0.83, 8.09], [12.84, 2.91, 8.11], [12.84, 4.54, 10.12], [12.86, 0.43, 10.12], [14.45, 4.13, 12.16], [12.87, 2.07, 12.16], [14.49, 5.71, 14.19], [14.45, 1.65, 14.2], [12.84, 2.04, 16.2], [14.45, 4.12, 16.23], [12.83, 0.4, 18.22], [12.84, 4.52, 18.24], [12.84, 2.89, 20.24], [14.45, 0.81, 20.26], [12.85, 5.39, 22.26], [14.45, 3.31, 22.28], [14.45, 1.68, 24.29], [14.45, 5.8, 24.3], [12.85, 2.09, 26.32], [14.45, 4.17, 26.32], [1.61, 4.24, 12.27]], "top_of_the_easiest_route_A": [[1.61, 2.52, 0.0], [4.82, 2.52, 0.0], [8.03, 2.52, 0.0], [11.24, 2.52, 0.0], [14.45, 2.52, 0.0], [0.0, 0.5, 0.0], [0.0, 4.56, 0.0], [3.21, 0.5, 0.0], [3.21, 4.56, 0.0], [6.42, 0.5, 0.0], [6.42, 4.56, 0.0], [9.64, 0.5, 0.0], [9.64, 4.56, 0.0], [12.85, 0.5, 0.0], [12.85, 4.56, 0.0], [1.61, 0.03, 2.04], [0.0, 3.75, 4.05], [0.0, 1.25, 6.07], [1.61, 4.96, 8.09], [1.64, 2.48, 10.07], [0.01, 6.21, 12.13], [-0.03, 3.87, 14.17], [-0.01, 6.22, 16.24], [1.64, 2.48, 18.26], [1.6, 4.97, 20.27], [-0.0, 1.25, 22.29], [-0.0, 3.75, 24.3], [1.6, 0.03, 26.31], [4.82, 0.03, 2.04], [3.22, 3.75, 4.05], [3.22, 1.25, 6.07], [4.82, 4.96, 8.09], [4.81, 2.46, 10.13], [3.24, 6.21, 12.14], [3.21, 3.74, 14.19], [3.18, 6.2, 16.24], [4.82, 2.48, 18.24], [4.81, 4.96, 20.27], [3.21, 1.26, 22.28], [3.21, 3.75, 24.3], [4.81, 0.03, 26.31], [8.03, 0.03, 2.04], [6.43, 3.75, 4.05], [6.43, 1.25, 6.07], [8.03, 4.96, 8.09], [8.03, 2.46, 10.11], [6.42, 6.14, 12.13], [6.42, 3.7, 14.17], [6.36, 6.14, 16.22], [8.02, 2.48, 18.25], [8.02, 4.98, 20.25], [6.42, 1.26, 22.28], [6.42, 3.75, 24.3], [8.02, 0.03, 26.31], [11.24, 0.03, 2.04], [9.64, 3.75, 4.05], [9.64, 1.25, 6.07], [11.25, 4.96, 8.09], [11.25, 2.46, 10.12], [9.66, 6.09, 12.1], [9.63, 3.69, 14.18], [9.68, 6.13, 16.19], [11.23, 2.48, 18.24], [11.24, 4.96, 20.26], [9.63, 1.26, 22.28], [9.63, 3.75, 24.3], [11.24, 0.03, 26.31], [14.46, 0.03, 2.04], [12.85, 3.75, 4.05], [12.85, 1.25, 6.07], [14.46, 4.96, 8.1], [14.44, 2.48, 10.1], [12.83, 6.2, 12.15], [12.84, 3.71, 14.18], [12.85, 6.2, 16.22], [14.41, 2.49, 18.29], [14.45, 4.97, 20.27], [12.84, 1.26, 22.28], [12.84, 3.75, 24.3], [14.45, 0.03, 26.31], [1.61, 4.17, 2.02], [0.0, 2.09, 2.03], [1.61, 5.8, 4.05], [1.61, 1.69, 4.06], [1.61, 3.32, 6.06], [0.0, 5.39, 6.08], [1.62, 0.82, 8.08], [0.01, 2.9, 8.1], [0.01, 4.54, 10.11], [0.0, 0.37, 10.09], [1.68, 4.22, 12.15], [1.62, 5.78, 14.2], [1.32, 2.01, 14.93], [1.54, 4.16, 16.25], [-0.01, 0.51, 18.12], [-0.01, 4.49, 18.23], [-0.0, 2.9, 20.24], [1.59, 0.82, 20.24], [-0.0, 5.4, 22.27], [1.6, 3.32, 22.29], [1.6, 1.69, 24.29], [1.6, 5.8, 24.3], [-0.0, 2.09, 26.32], [1.6, 4.17, 26.32], [4.82, 4.17, 2.02], [3.22, 2.09, 2.03], [4.82, 5.8, 4.04], [4.82, 1.69, 4.06], [4.82, 3.32, 6.06], [3.22, 5.4, 6.08], [4.82, 0.82, 8.09], [3.22, 2.9, 8.1], [3.23, 4.54, 10.1], [3.21, 0.41, 10.13], [4.81, 4.11, 12.16], [3.17, 2.03, 12.21], [4.8, 5.73, 14.19], [4.8, 1.69, 14.19], [3.29, 2.06, 16.25], [4.82, 4.16, 16.23], [3.2, 0.41, 18.23], [3.21, 4.54, 18.25], [3.19, 2.89, 20.23], [4.81, 0.83, 20.26], [3.21, 5.39, 22.27], [4.81, 3.32, 22.28], [4.81, 1.69, 24.29], [4.81, 5.8, 24.3], [3.21, 2.09, 26.32], [4.81, 4.18, 26.32], [8.03, 4.17, 2.02], [6.43, 2.09, 2.03], [8.03, 5.8, 4.04], [8.03, 1.69, 4.06], [8.03, 3.31, 6.06], [6.43, 5.39, 6.08], [8.03, 0.82, 8.09], [6.42, 2.9, 8.11], [6.42, 4.52, 10.11], [6.42, 0.42, 10.13], [8.03, 4.1, 12.16], [6.42, 2.05, 12.16], [8.0, 5.74, 14.2], [8.03, 1.67, 14.19], [6.42, 2.06, 16.22], [8.02, 4.14, 16.22], [6.42, 0.42, 18.24], [6.43, 4.55, 18.25], [6.42, 2.91, 20.25], [8.02, 0.82, 20.26], [6.42, 5.4, 22.27], [8.02, 3.32, 22.28], [8.02, 1.69, 24.29], [8.02, 5.8, 24.3], [6.42, 2.09, 26.32], [8.03, 4.18, 26.32], [11.24, 4.17, 2.02], [9.64, 2.09, 2.03], [11.24, 5.8, 4.04], [11.24, 1.69, 4.06], [11.24, 3.31, 6.06], [9.64, 5.39, 6.08], [11.25, 0.82, 8.09], [9.64, 2.9, 8.11], [9.64, 4.52, 10.11], [9.64, 0.42, 10.12], [11.26, 4.09, 12.16], [9.64, 2.04, 12.16], [11.25, 5.73, 14.18], [11.24, 1.67, 14.2], [9.63, 2.06, 16.22], [11.25, 4.12, 16.21], [9.62, 0.42, 18.24], [9.62, 4.55, 18.24], [9.63, 2.91, 20.25], [11.24, 0.83, 20.27], [9.63, 5.4, 22.26], [11.24, 3.32, 22.28], [11.24, 1.69, 24.29], [11.24, 5.8, 24.3], [9.63, 2.09, 26.32], [11.24, 4.18, 26.32], [14.46, 4.18, 2.02], [12.85, 2.09, 2.03], [14.46, 5.8, 4.05], [14.46, 1.69, 4.06], [14.46, 3.32, 6.06], [12.85, 5.39, 6.08], [14.45, 0.82, 8.08], [12.85, 2.9, 8.1], [12.84, 4.53, 10.1], [12.85, 0.41, 10.12], [14.4, 4.2, 12.14], [12.88, 2.04, 12.18], [14.42, 5.78, 14.21], [14.46, 1.72, 14.37], [12.88, 2.06, 16.25], [14.51, 4.08, 16.22], [12.85, 0.42, 18.24], [12.84, 4.54, 18.24], [12.86, 2.9, 20.24], [14.46, 0.82, 20.25], [12.84, 5.4, 22.26], [14.45, 3.32, 22.29], [14.45, 1.69, 24.29], [14.45, 5.8, 24.3], [12.84, 2.09, 26.32], [14.45, 4.18, 26.32], [0.08, 2.04, 12.25]]}, "run_times": ["search for forms and paths on the learned potential PET-MAD (209 atoms): 1,143 s on 16 vCPUs (AMD EPYC).", "r²SCAN relaxations of forms, paths and saddles in the DFT code, 11 runs (209 atoms): 23 to 118 s each on one H100.", "force constants on the learned potential PET-MAD, from which DFT's optimiser starts, 8 runs (209 atoms): 94 to 530 s each on 8 vCPUs (AMD EPYC, Intel Xeon).", "search for forms and paths on the learned potential PET-MAD, 10 runs (80 to 209 atoms): 3 to 417 s each on 8 vCPUs (AMD EPYC, Intel Xeon).", "r²SCAN single point, with a search for lower electronic states, in the DFT code, 14 runs (209 to 432 atoms): 30 to 51 s each on one H100.", "PBEsol stresses of the perfect crystal, for its lattice, in the DFT code (3 atoms): 22 s on 16 vCPUs (AMD EPYC).", "PBEsol single point, with a search for lower electronic states, in the DFT code, 6 runs (209 to 432 atoms): 21 to 29 s each on one H100.", "RPBE stresses of the perfect crystal, for its lattice, in the DFT code (3 atoms): 25 s on 16 vCPUs (AMD EPYC).", "RPBE single point, with a search for lower electronic states, in the DFT code, 6 runs (209 to 432 atoms): 21 to 31 s each on one H100.", "r²SCAN single point, with a search for lower electronic states, in the DFT code (210 atoms): 636 s on 16 vCPUs (AMD EPYC).", "PBEsol single point, with a search for lower electronic states, in the DFT code (210 atoms): 320 s on 16 vCPUs (AMD EPYC).", "RPBE single point, with a search for lower electronic states, in the DFT code (210 atoms): 329 s on 16 vCPUs (AMD EPYC).", "r²SCAN relaxations of forms, paths and saddles in the DFT code, 4 runs (80 atoms): 90 to 283 s each on 8 vCPUs (AMD EPYC, Intel Xeon).", "r²SCAN single point, with a search for lower electronic states, in the DFT code, 7 runs (80 to 81 atoms): 165 to 381 s each on 8 vCPUs (AMD EPYC, Intel Xeon).", "PBEsol single point, with a search for lower electronic states, in the DFT code, 4 runs (80 to 81 atoms): 87 to 90 s each on 8 vCPUs (AMD EPYC).", "RPBE single point, with a search for lower electronic states, in the DFT code, 4 runs (80 to 81 atoms): 78 to 145 s each on 8 vCPUs (AMD EPYC, Intel Xeon).", "r²SCAN relaxation (80 atoms): 41 s on 8 vCPUs (AMD EPYC).", "r²SCAN relaxation (431 atoms): 15 s on one H100."]}